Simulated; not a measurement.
{"material": "Fm-3m CaF₂(111) on P-3m1 HfSe₂(0001)", "family": "junctions of semiconductors and insulators", "design": {"substrate": "HfSe2", "film": "CaF2", "fit": 1}, "method": "One abrupt interface between two stoichiometric slabs in vacuum, at 0 K, with the film strained to the substrate. Indices are on the axes of each space group's standard setting. Each crystal was relaxed beforehand in r²SCAN+rVV10 in VASP. The learned potential PET-MAD ranked its faces and endings, and with D3 chose the arrangement, and but for magnetic metals and some other magnets set the film's thinning and inner displacements and each slab's far face, which DFT holds as they are. r²SCAN+rVV10 in our DFT code (PAW, 480 eV, dipole correction) relaxed up to 6 Å on each side of the interface, and the same atoms of each slab alone, for up to three pairs of endings. The values are those of the pair with the highest work of separation less the cost of its two cuts, which is the potential's less what the bare slabs gain in DFT. Band edges are those of the unstrained bulk crystals in HSE06, plus any spin–orbit shift from r²SCAN in VASP, lined up by the atoms' potentials in each slab's middle, and followed to the interface along any field there.", "check_against_measurements": {"summary": "The valence offsets were compared with published measurements on 103 pairs, whatever face was measured, and the conduction offsets on 40, many of them derived from measured gaps. They were 0.91 and 0.93 eV off (root mean square). Half of the valence offsets were within 0.38 eV, but 19 missed by over 1 eV, and the worst by 3.9 eV. Sorted afterwards, those with a face that is said to be made neutral by a partly filled plane, or with a warning of a field, did no better than predicting no change, and those with a gap of over 6 eV were about 1.2 eV off. The work and the dipole are unchecked. About a fifth of the library was added after this comparison: most of its magnets, ordered alloys and semimetals, every crystal of over 24 atoms, and those with Pr, Nd or a noble gas.", "properties": {"valence offset": {"bar": "missed, with a mean error in a change of 0.92 eV, against a bar of 0.35 and 1.76 for predicting no change", "least_change_taken_as_resolved": "0.95 eV"}, "conduction offset": {"bar": "missed, with a mean error in a change of 0.70 eV, against a bar of 0.35 and 1.42 for predicting no change", "least_change_taken_as_resolved": "0.95 eV"}}}, "known_limit": "Our DFT code often warns that a k-mesh, which is shifted off Γ, lacks the crystal's symmetry. For 107 bulk crystals with that warning, the HSE06 gaps were within 0.1 eV of VASP's. Its effect on the slabs is untested.", "warnings": ["Nothing tests how far the two crystals would react in time, or whether this interface could be grown. Other faces, endings or oxygen contents can give very different values."], "substrate": {"formula": "HfSe2", "space_group": "P-3m1", "lattice_lengths_A": [3.755, 3.755, 6.19], "face": "(0001)", "cells_in_the_ending": 1, "outer_planes_before_relaxing": "Se, Hf at 1.6 Å", "on_the_relaxed_bare_face": "each element's outermost atom lies at a depth of 0.0 Å for Se and 1.6 Å for Hf", "hse06_gap_eV": 1.0, "r2scan_rvv10_gap_without_spin_orbit_coupling_eV": 0.78, "spin_orbit_coupling_included": true, "bare_ionisation_energy_eV": 5.86, "bare_electron_affinity_eV": 4.87}, "film": {"formula": "CaF2", "space_group": "Fm-3m", "lattice_lengths_A": [5.427, 5.427, 5.427], "face": "(111)", "cells_in_the_ending": 1, "outer_planes_before_relaxing": "F, Ca at 0.8 Å, F at 1.6 Å", "on_the_relaxed_bare_face": "each element's outermost atom lies at a depth of 0.0 Å for F and 0.8 Å for Ca", "note": "The lattice lengths are the unstrained crystal's, and the bare levels the strained film's.", "hse06_gap_eV": 9.49, "r2scan_rvv10_gap_without_spin_orbit_coupling_eV": 7.94, "spin_orbit_coupling_included": false, "bare_ionisation_energy_eV": 9.86, "bare_electron_affinity_eV": 0.37}, "fit": "1 cell of CaF₂(111) on 1 of HfSe₂(0001), with [01-1] along [11-20], in 12.2 Å² and 30 atoms; the film is strained by −2.1% and −2.1% in the plane and +2.3% along its normal", "values": {"valence_offset_eV": -3.74, "conduction_offset_eV": 4.76, "work_of_separation_J_per_m2": 0.3, "shortest_distance_across_A": 3.38, "interface_dipole_eV": 0.26, "alignment": "straddling (type I), with the lower conduction edge in HfSe₂ and the higher valence edge in HfSe₂"}, "standard_errors": {}, "definitions": {"valence_offset_eV": "The film's valence edge less the substrate's.", "conduction_offset_eV": "The film's conduction edge less the substrate's.", "work_of_separation_J_per_m2": "The energy to part the interface into two relaxed slabs, with the film still strained.", "shortest_distance_across_A": "The shortest distance between an atom of the substrate and one of the film.", "interface_dipole_eV": "How far joining raises the film's levels against the substrate's, from where a common vacuum level puts them."}, "search": ["the learned potential PET-MAD, with D3's dispersion, relaxed 32 placings, and has a work of separation of 0.37 J/m² for this one", "HfSe₂ ends, before relaxing and in one cell of its face, in Se, Hf at 1.6 Å", "CaF₂ ends, before relaxing and in one cell of its face, in F, Ca at 0.8 Å, F at 1.6 Å"], "other_endings": [], "bonding": "shortest distance across 3.38 Å (F–Se, the film's atom first); contacts within 1.17 times their covalent radii and 0.7 Å of both atoms' shortest: Ca–Se 8.2 per nm² at 3.42 Å", "structure": {"cell_A": [[3.755, 0.0, 0.0], [-1.877, 3.252, 0.0], [0.0, 0.0, 56.0]], "symbols": "Se Hf Se Se Hf Se Se Hf Se Se Hf Se F Ca F F Ca F F Ca F F Ca F F Ca F F Ca F", "substrate_atoms": 12, "positions_from_the_learned_potential_A": [[1.87, 1.08, 7.03], [1.87, 3.25, 8.58], [-0.0, 2.17, 10.14], [1.88, 1.08, 13.24], [0.0, 0.0, 14.8], [-0.0, 2.17, 16.35], [1.88, 1.08, 19.43], [0.0, 0.0, 20.99], [-0.0, 2.17, 22.54], [1.87, 1.09, 25.62], [1.87, 3.25, 27.18], [-0.01, 2.18, 28.72], [-0.02, 2.19, 48.97], [1.86, 1.1, 48.12], [3.74, 0.02, 47.29], [1.86, 1.1, 45.75], [3.74, 0.02, 44.93], [-0.02, 2.19, 44.1], [3.74, 0.02, 42.54], [-0.02, 2.19, 41.72], [1.86, 1.1, 40.9], [-0.02, 2.19, 39.33], [1.86, 1.1, 38.51], [3.74, 0.02, 37.69], [1.86, 1.1, 36.13], [3.74, 0.02, 35.31], [-0.01, 2.19, 34.48], [3.74, 0.03, 32.93], [-0.02, 2.19, 32.12], [1.86, 1.11, 31.26]], "relaxed_positions_A": [[1.87, 1.08, 7.03], [1.87, 3.25, 8.58], [-0.0, 2.17, 10.14], [1.88, 1.08, 13.24], [0.0, 0.0, 14.8], [0.0, 2.17, 16.35], [1.88, 1.08, 19.43], [0.0, 0.0, 20.99], [0.0, 2.17, 22.54], [1.87, 1.09, 25.61], [1.86, 3.25, 27.17], [-0.01, 2.17, 28.72], [-0.01, 2.19, 48.98], [1.86, 1.1, 48.13], [3.74, 0.02, 47.3], [1.86, 1.1, 45.76], [3.74, 0.02, 44.94], [-0.01, 2.18, 44.11], [3.74, 0.02, 42.55], [-0.01, 2.19, 41.73], [1.86, 1.1, 40.91], [-0.01, 2.19, 39.34], [1.86, 1.1, 38.52], [3.74, 0.02, 37.7], [1.86, 1.1, 36.14], [3.74, 0.01, 35.33], [-0.01, 2.18, 34.51], [3.74, 0.01, 32.96], [-0.01, 2.18, 32.15], [1.86, 1.09, 31.31]], "largest_force_eV_per_A": 0.021}, "run_times": ["structure search with the learned potential PET-MAD and D3 (30 atoms): 98 s on 16 vCPUs (AMD EPYC).", "r²SCAN+rVV10 potentials and edges of a bulk crystal in our DFT code, 2 runs (3 atoms): 3 to 9 s each on 16 vCPUs (AMD EPYC, Intel Xeon).", "HSE06 band edges of a bulk crystal in our DFT code, 2 runs (3 atoms): 5 to 6 s each on 16 vCPUs (AMD EPYC, Intel Xeon).", "r²SCAN+rVV10 relaxation of a slab in our DFT code, 3 runs (12 to 30 atoms): 14 to 191 s each on 16 vCPUs (AMD EPYC, Intel Xeon).", "r²SCAN+rVV10 single point of a slab in our DFT code, 3 runs (12 to 30 atoms): 12 to 38 s each on 16 vCPUs (AMD EPYC, Intel Xeon)."]}